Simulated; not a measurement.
{"formula": "Cd2PAt", "space_group": "I-42d", "property": "Bader charges", "method": {"name": "r²SCAN+rVV10, with Bader's analysis of the density", "program": "our DFT code", "known_error": "In our tests on over 100 crystals, our DFT code's and VASP's mean charges of an element differed by 0.01 e in the median, and by about 0.3 e at most, in perchlorates, where our DFT code's match a calculation with all the electrons."}, "notes": ["A Bader charge is not an oxidation state: in a salt it's usually smaller, and in an alloy it also counts how the atoms share the space.", "Our own script averages the atoms' charges, and gives any maximum of the density on a bond between two like atoms of a non-metal or metalloid to those atoms.", "The values leave out spin–orbit coupling.", "The remaining notes are on the crystal's structure and ground state.", "Nearly all the compounds of At from which the hull is built are copies of like elements' compounds, so a missing competing phase is likelier than usual.", "Spin–orbit coupling, left out unless a result names it, is strong in At. In our r²SCAN tests it raised four astatides' formation energies by 0.2 eV per At atom, lowered KAtF₄'s by as much, and narrowed the astatides' gaps by up to 0.9 eV.", "The ground state's two gaps alone don't show whether spin–orbit coupling has inverted the bands.", "The gap in r²SCAN+rVV10 is typically 20 to 30% too narrow, by our tests.", "With spin–orbit coupling a gap in r²SCAN+rVV10 is usually too narrow, unless the bands are inverted, so it needn't be nearer the real one than the gap without."], "values": {"mean_charges_e": {"Cd": 0.62, "P": -0.8, "At": -0.44}, "mean_basin_volumes_Å3": {"Cd": 24.8, "P": 29.9, "At": 50.9}}, "structure": {"cell": {"a": 6.437, "c": 12.591}, "sites": [["Cd", "8d", 0.1569, 0.25, 0.125], ["P", "4a", 0, 0, 0], ["At", "4b", 0, 0, 0.5]], "relaxed_in": "r²SCAN+rVV10", "starting_structure": "a guess, made by putting other elements into another crystal's structure, with its cell estimated from like compounds, by learned potentials and a fit to DFT's volumes"}, "ground_state": {"method": "r²SCAN+rVV10", "program": "our DFT code", "energy_above_hull_meV_per_atom": 3, "magnetic_order": "none"}, "run_times": {"this_property": ["Our DFT code, r²SCAN+rVV10 single point with Bader charges (8 atoms, 147 k-points): 48 s on 4 vCPUs (Intel Xeon)."]}}